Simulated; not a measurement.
{"series": "Adsorption of H2S and the thiols, RSH, on α-cristobalite SiO₂(101) with 2.4 OSiMe₃ and 2.4 OH per nm², beyond DFT", "what_changes": "the group R", "about": "These values are gathered from the members' own records, and the series may have further members that aren't given here. A pair of members is compared in the methods that have both. The methods disagree on it if two put it in opposite orders, each by more than any stated margin, and it's otherwise too close to tell if one is within that margin. Signs are counted likewise. A percentage is null where the mean size is within the margin. Agreement between methods doesn't show that they're right.", "quantities": [{"quantity": "adsorption energy, in eV", "methods_and_checks": ["Plane-wave PAW DFT, with one adsorbate in a periodic slab's cell. A learned potential proposed the poses, r²SCAN+rVV10 relaxed the best, and the other functionals took its lowest structure, which they relaxed again on metals and left as it was elsewhere, so another form may be lower in them. Each value is for the lowest structure found in which the adsorbate stays whole, counted from the clean slab and the free adsorbate, and is negative for binding. A member that reacted in every start, or in effect in its lowest structure, is missing. Reactions weren't searched for and no barrier was calculated, so a member with no remark on a lower product may be only metastable too. Members can also differ in their cell, as each one's coverage shows, and unlike surfaces in their slab's thickness and in how fully they're ended. The methods beyond DFT are single points on r²SCAN+rVV10's structures. The RPA takes the whole slab and PBEsol's orbitals, and rSE adds renormalised single excitations. A CCSD(T)-corrected value is RPA+rSE's on the slab, or failing that r²SCAN+rVV10's, plus CCSD(T)'s difference from it on a capped cluster."], "members": [{"member": "H2S", "note": "0.6 per nm²; hydrogen-bonded, reaching below the outermost atoms; in r²SCAN+rVV10 its class is unchecked against measurements; in CCSD(T) its class is unchecked against measurements", "CCSD(T)-corrected": -0.42, "RPA+rSE": -0.44, "RPA": -0.32, "r²SCAN+rVV10": -0.48, "rev-vdW-DF2": -0.45, "RPBE-D3": -0.43, "HSE06-D3": -0.52, "ωB97M-V": -0.46}, {"member": "EtSH", "note": "0.6 per nm²; hydrogen-bonded, reaching below the outermost atoms; in r²SCAN+rVV10 its class is unchecked against measurements; in CCSD(T) its class is unchecked against measurements", "CCSD(T)-corrected": -0.48, "RPA+rSE": -0.5, "RPA": -0.35, "r²SCAN+rVV10": -0.53, "rev-vdW-DF2": -0.47, "RPBE-D3": -0.46, "HSE06-D3": -0.57, "ωB97M-V": -0.55}], "agreement": {"margin": 0.05, "all methods": {"on_each_member's_sign": {"agree": 2, "disagree": 0}, "on_each_pair's_order": {"agree": 0, "disagree": 0, "too_close_to_tell": 1}}, "RPA+rSE against CCSD(T)-corrected": {"on_each_member's_sign": {"agree": 2, "disagree": 0}, "on_each_pair's_order": {"agree": 1, "disagree": 0}, "mean_difference": -0.02, "mean_absolute_difference_as_percent_of_the_mean_size": 4.4, "mean_absolute_difference_in_changes_between_members_as_percent_of_their_mean_size": 0.0}, "RPA against CCSD(T)-corrected": {"on_each_member's_sign": {"agree": 2, "disagree": 0}, "on_each_pair's_order": {"agree": 0, "disagree": 0, "too_close_to_tell": 1}, "mean_difference": 0.115, "mean_absolute_difference_as_percent_of_the_mean_size": 25.6, "mean_absolute_difference_in_changes_between_members_as_percent_of_their_mean_size": 50.0}, "r²SCAN+rVV10 against CCSD(T)-corrected": {"on_each_member's_sign": {"agree": 2, "disagree": 0}, "on_each_pair's_order": {"agree": 0, "disagree": 0, "too_close_to_tell": 1}, "mean_difference": -0.055, "mean_absolute_difference_as_percent_of_the_mean_size": 12.2, "mean_absolute_difference_in_changes_between_members_as_percent_of_their_mean_size": 16.7}, "rev-vdW-DF2 against CCSD(T)-corrected": {"on_each_member's_sign": {"agree": 2, "disagree": 0}, "on_each_pair's_order": {"agree": 0, "disagree": 0, "too_close_to_tell": 1}, "mean_difference": -0.01, "mean_absolute_difference_as_percent_of_the_mean_size": 4.4, "mean_absolute_difference_in_changes_between_members_as_percent_of_their_mean_size": 66.7}, "RPBE-D3 against CCSD(T)-corrected": {"on_each_member's_sign": {"agree": 2, "disagree": 0}, "on_each_pair's_order": {"agree": 0, "disagree": 0, "too_close_to_tell": 1}, "mean_difference": 0.005, "mean_absolute_difference_as_percent_of_the_mean_size": 3.3, "mean_absolute_difference_in_changes_between_members_as_percent_of_their_mean_size": 50.0}, "HSE06-D3 against CCSD(T)-corrected": {"on_each_member's_sign": {"agree": 2, "disagree": 0}, "on_each_pair's_order": {"agree": 0, "disagree": 0, "too_close_to_tell": 1}, "mean_difference": -0.095, "mean_absolute_difference_as_percent_of_the_mean_size": 21.1, "mean_absolute_difference_in_changes_between_members_as_percent_of_their_mean_size": 16.7}, "ωB97M-V against CCSD(T)-corrected": {"on_each_member's_sign": {"agree": 2, "disagree": 0}, "on_each_pair's_order": {"agree": 1, "disagree": 0}, "mean_difference": -0.055, "mean_absolute_difference_as_percent_of_the_mean_size": 12.2, "mean_absolute_difference_in_changes_between_members_as_percent_of_their_mean_size": 50.0}}}]}